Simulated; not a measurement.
{"formula": "Ge3O4", "space_group": "P4_2/mbc", "property": "effective masses", "method": {"name": "r²SCAN without spin–orbit coupling or phonons, as the bare bands' conductivity masses, averaged over each edge's carriers at 300 K", "program": "The DFT code and BoltzTraP2 26.3.1", "known_error": "In our tests against HSE06 with spin–orbit coupling, r²SCAN's mean masses were 8% off for the electrons of 12 semiconductors and 13% off for the holes of nine, which were mostly too light."}, "notes": ["A carrier's mass is the harmonic mean over directions.", "The distance to the next band is the least at one k-point, among the states within 0.1 eV of the edge.", "The remaining notes are on the crystal's structure and ground state.", "The gap in r²SCAN is typically 20 to 30% too narrow, by our tests."], "caution": "The crystal's structure or ground state is in some doubt; see the notes after the results.", "structure": {"cell": {"a": 8.042, "c": 5.641}, "sites": [["Ge", "4d", 0, 0.5, 0.25], ["Ge", "8h", 0.148, 0.1674, 0], ["O", "8g", 0.3317, 0.8317, 0.25], ["O", "8h", 0.1023, 0.6203, 0]], "relaxed_in": "r²SCAN", "starting_structure": "a guess, made by putting other elements into another crystal's structure, and relaxing or resizing it with learned potentials"}, "values": {"electron_mass_mₑ": 0.39, "electron_masses_by_direction_mₑ": {"in the ab plane": 0.39, "along c": 0.4}, "electron_density_of_states_mass_mₑ": 0.38, "effective_density_of_conduction_states_at_300_K_per_cm3": 5.9e+18, "conduction_bottom_at": "Γ", "distance_to_the_next_conduction_band_eV": 0.15, "hole_mass_mₑ": 2.1, "hole_masses_by_direction_mₑ": {"in the ab plane": 2.6, "along c": 1.6}, "hole_density_of_states_mass_mₑ": 5.3, "effective_density_of_valence_states_at_300_K_per_cm3": 3.1e+20, "valence_top_at": "M", "distance_to_the_next_valence_band_eV": 0.0}, "ground_state": {"method": "r²SCAN", "program": "dft", "energy_above_hull_meV_per_atom": 100, "magnetic_order": "none"}, "notes_on_the_results": {"notes": ["Two bands meet at the valence top.", "The remaining notes are on the crystal's structure and ground state.", "The crystal's relaxation began in space group Pbam with 28 atoms in the primitive cell, and ended within 0.03 Å of the higher symmetry of space group P4_2/mbc.", "Learned potentials relaxed some other structures of this formula and put them higher, and DFT didn't calculate them, so one may still be lower."]}, "run_times": {"this_property": ["r²SCAN single point with band energies, 6 runs (28 atoms, 24 k-points): from 8 s (bands at 26 k-points) to 58 s (bands at 251 k-points) on 16 vCPUs (AMD EPYC), summing to 3.0 min.", "r²SCAN single point with band energies (28 atoms, 24 k-points, bands at 1 k-point): 10 s on 4 vCPUs (AMD EPYC).", "BoltzTraP2, band interpolation and Boltzmann transport (28 atoms, 4 bands, 598 irreducible k-points): 14 s on 4 vCPUs (Intel Xeon).", "Together these used 49 vCPU-minutes."]}}